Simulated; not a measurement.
{"series": "Pairs of Nb on a site of Sn with a defect on a site of Sn in rutile SnO2, at the charge 0", "what_changes": "the partner", "about": "These values are gathered from the members' own records, and the series may have further members that aren't given here. A pair of members is compared in the methods that have both. The methods disagree on it if two put it in opposite orders, each by more than any stated margin, and it's otherwise too close to tell if one is within that margin. Signs are counted likewise. A percentage is null where the mean size is within the margin. Agreement between methods doesn't show that they're right.", "quantities": [{"quantity": "the relaxation volume, in Å³", "methods_and_checks": ["Plane-wave PAW DFT, from supercells' stresses, with each method on its own lattice. Against measurements, and as a share of their mean size, HSE06 missed the volumes of 12 dopants in Si, Ge, GaAs and diamond by 20% on average, the pressure shifts of 16 levels in Si, Ge, GaAs and InP by 19%, and the traceless dipoles of 6 defects in Si and diamond by 26%, with every clear sign right. Most of those levels' shifts are largely the band's own. No other host was checked, and so no oxide or nitride."], "members": [{"member": "Al on a site of Sn", "HSE06": -10.0, "DD-r²SCAN": -9.3, "r²SCAN": -10.0, "HSEsol": -9.6}, {"member": "Ga on a site of Sn", "HSE06": -6.5, "DD-r²SCAN": -6.2, "r²SCAN": -6.6, "HSEsol": -6.5}, {"member": "In on a site of Sn", "HSE06": 1.9, "DD-r²SCAN": 2.2, "r²SCAN": 2.0, "HSEsol": 1.8}, {"member": "Zn on a site of Sn", "HSE06": 0.4, "DD-r²SCAN": 0.5, "HSEsol": -0.1}], "agreement": {"margin": 0.7, "all methods": {"on_each_member's_sign": {"agree": 3, "disagree": 0, "too_close_to_tell": 1}, "on_each_pair's_order": {"agree": 6, "disagree": 0}}, "DD-r²SCAN against HSE06": {"on_each_member's_sign": {"agree": 3, "disagree": 0, "too_close_to_tell": 1}, "on_each_pair's_order": {"agree": 6, "disagree": 0}, "mean_difference": 0.35, "mean_absolute_difference_as_percent_of_the_mean_size": 7.4, "mean_absolute_difference_in_changes_between_members_as_percent_of_their_mean_size": 4.2}, "HSEsol against HSE06": {"on_each_member's_sign": {"agree": 3, "disagree": 0, "too_close_to_tell": 1}, "on_each_pair's_order": {"agree": 6, "disagree": 0}, "mean_difference": -0.05, "mean_absolute_difference_as_percent_of_the_mean_size": 5.3, "mean_absolute_difference_in_changes_between_members_as_percent_of_their_mean_size": 6.6}, "r²SCAN against HSE06": {"on_each_member's_sign": {"agree": 3, "disagree": 0}, "on_each_pair's_order": {"agree": 3, "disagree": 0}, "mean_difference": 0.0, "mean_absolute_difference_as_percent_of_the_mean_size": 1.1, "mean_absolute_difference_in_changes_between_members_as_percent_of_their_mean_size": 1.7}}}]}